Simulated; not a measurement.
{"series": "Adsorption of the compounds MCl3 on hydroxylated monoclinic HfO₂(-111), with 2.3 terminal OH and 2.3 bridging OH per nm², beyond DFT", "what_changes": "the central atom M", "about": "These values are gathered from the members' own records, and the series may have further members that aren't given here. A pair of members is compared in the methods that have both. The methods disagree on it if two put it in opposite orders, each by more than any stated margin, and it's otherwise too close to tell if one is within that margin. Signs are counted likewise. A percentage is null where the mean size is within the margin. Agreement between methods doesn't show that they're right.", "quantities": [{"quantity": "adsorption energy, in eV", "methods_and_checks": ["Plane-wave PAW DFT, with one adsorbate in a periodic slab's cell. A learned potential proposed the poses, r²SCAN+rVV10 relaxed the best, and the other functionals took its lowest structure, which they relaxed again on metals and left as it was elsewhere, so another form may be lower in them. Each value is for the lowest structure found in which the adsorbate stays whole, counted from the clean slab and the free adsorbate, and is negative for binding. A member that reacted in every start, or in effect in its lowest structure, is missing. Reactions weren't searched for and no barrier was calculated, so a member with no remark on a lower product may be only metastable too. Members can also differ in their cell, as each one's coverage shows, and unlike surfaces in their slab's thickness and in how fully they're ended. The methods beyond DFT are single points on r²SCAN+rVV10's structures. The RPA takes the whole slab and PBEsol's orbitals, and rSE adds renormalised single excitations. A CCSD(T)-corrected value is RPA+rSE's on the slab, or failing that r²SCAN+rVV10's, plus CCSD(T)'s difference from it on a capped cluster."], "members": [{"member": "BCl3", "note": "0.8 per nm²; Cl bonded to the surface's Hf at 2.62 Å, hydrogen-bonded, with 1 O–H bond of the slab opened; in r²SCAN+rVV10 its class is unchecked against measurements; in RPA+rSE its class is unchecked against measurements", "RPA+rSE": -2.27, "RPA": -2.16, "r²SCAN+rVV10": -2.38, "rev-vdW-DF2": -2.06, "RPBE-D3": -1.85, "HSE06-D3": -2.5, "ωB97M-V": -2.46}, {"member": "AlCl3", "note": "0.8 per nm²; Cl bonded to the surface's Hf at 2.62 Å; counted from the monomer, though its vapour can be largely dimers; in r²SCAN+rVV10 its class is unchecked against measurements; in RPA+rSE its class is unchecked against measurements", "RPA+rSE": -3.18, "RPA": -3.14, "r²SCAN+rVV10": -3.42, "rev-vdW-DF2": -2.95, "RPBE-D3": -2.66, "HSE06-D3": -3.66, "ωB97M-V": -3.44}], "agreement": {"margin": 0.05, "all methods": {"on_each_member's_sign": {"agree": 2, "disagree": 0}, "on_each_pair's_order": {"agree": 1, "disagree": 0}}, "RPA against RPA+rSE": {"on_each_member's_sign": {"agree": 2, "disagree": 0}, "on_each_pair's_order": {"agree": 1, "disagree": 0}, "mean_difference": 0.075, "mean_absolute_difference_as_percent_of_the_mean_size": 2.8, "mean_absolute_difference_in_changes_between_members_as_percent_of_their_mean_size": 7.7}, "r²SCAN+rVV10 against RPA+rSE": {"on_each_member's_sign": {"agree": 2, "disagree": 0}, "on_each_pair's_order": {"agree": 1, "disagree": 0}, "mean_difference": -0.175, "mean_absolute_difference_as_percent_of_the_mean_size": 6.4, "mean_absolute_difference_in_changes_between_members_as_percent_of_their_mean_size": 14.3}, "rev-vdW-DF2 against RPA+rSE": {"on_each_member's_sign": {"agree": 2, "disagree": 0}, "on_each_pair's_order": {"agree": 1, "disagree": 0}, "mean_difference": 0.22, "mean_absolute_difference_as_percent_of_the_mean_size": 8.1, "mean_absolute_difference_in_changes_between_members_as_percent_of_their_mean_size": 2.2}, "RPBE-D3 against RPA+rSE": {"on_each_member's_sign": {"agree": 2, "disagree": 0}, "on_each_pair's_order": {"agree": 1, "disagree": 0}, "mean_difference": 0.47, "mean_absolute_difference_as_percent_of_the_mean_size": 17.2, "mean_absolute_difference_in_changes_between_members_as_percent_of_their_mean_size": 11.0}, "HSE06-D3 against RPA+rSE": {"on_each_member's_sign": {"agree": 2, "disagree": 0}, "on_each_pair's_order": {"agree": 1, "disagree": 0}, "mean_difference": -0.355, "mean_absolute_difference_as_percent_of_the_mean_size": 13.0, "mean_absolute_difference_in_changes_between_members_as_percent_of_their_mean_size": 27.5}, "ωB97M-V against RPA+rSE": {"on_each_member's_sign": {"agree": 2, "disagree": 0}, "on_each_pair's_order": {"agree": 1, "disagree": 0}, "mean_difference": -0.225, "mean_absolute_difference_as_percent_of_the_mean_size": 8.3, "mean_absolute_difference_in_changes_between_members_as_percent_of_their_mean_size": 7.7}}}]}